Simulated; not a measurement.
{"series": "Ordered monolayers: R = 12,12,12-trifluorododecyl; bare Ta(110); 4.35 molecules per nm²", "what_changes": "the head", "about": "These values are gathered from the members' own records, and the series may have further members that aren't given here. A pair of members is compared in the methods that have both. The methods disagree on it if two put it in opposite orders, each by more than any stated margin, and it's otherwise too close to tell if one is within that margin. Signs are counted likewise. A percentage is null where the mean size is within the margin. Agreement between methods doesn't show that they're right.", "quantities": [{"quantity": "the energy of the equation, per molecule, in eV", "methods_and_checks": ["Plane-wave PAW DFT in VASP 6.6.1, at 0 K with no vibrations. rev-vdW-DF2 relaxed the structures, and r²SCAN+rVV10, optB88-vdW and BEEF-vdW are single points on those. These calculations missed our marks against measured monolayers, as their changes of work function are off by 69 to 87%, mostly too negative, and their energies are unchecked. A second, harder search of 55 random layers found a packing over 0.1 eV lower for 3 of them, by up to 0.3 eV (16%). It moved their changes of work function, which depend strongly on the packing, by about 0.14 eV (12%) on average, and by up to 1.6 eV."], "members": [{"member": "R–COOH → RCOO* + ½ H₂", "note": "A carboxylate has bent over, and binds through its carbon too, with two single C–O bonds. Its dipole is unlike the upright form's.", "rev-vdW-DF2": -4.3, "r²SCAN+rVV10": -4.73, "optB88-vdW": -4.73, "BEEF-vdW": -3.68}, {"member": "R–PO(OH)₂ → RPO₃H* + ½ H₂", "rev-vdW-DF2": -4.0, "r²SCAN+rVV10": -4.24, "optB88-vdW": -4.59, "BEEF-vdW": -3.57}, {"member": "R–SH → RS* + ½ H₂", "rev-vdW-DF2": -3.76, "r²SCAN+rVV10": -4.09, "optB88-vdW": -4.09, "BEEF-vdW": -3.36}], "agreement": {"margin": 0.1, "all methods": {"on_each_member's_sign": {"agree": 3, "disagree": 0}, "on_each_pair's_order": {"agree": 3, "disagree": 0}}, "r²SCAN+rVV10 against rev-vdW-DF2": {"on_each_member's_sign": {"agree": 3, "disagree": 0}, "on_each_pair's_order": {"agree": 3, "disagree": 0}, "mean_difference": -0.333, "mean_absolute_difference_as_percent_of_the_mean_size": 8.3, "mean_absolute_difference_in_changes_between_members_as_percent_of_their_mean_size": 35.2}, "optB88-vdW against rev-vdW-DF2": {"on_each_member's_sign": {"agree": 3, "disagree": 0}, "on_each_pair's_order": {"agree": 3, "disagree": 0}, "mean_difference": -0.45, "mean_absolute_difference_as_percent_of_the_mean_size": 11.2, "mean_absolute_difference_in_changes_between_members_as_percent_of_their_mean_size": 48.1}, "BEEF-vdW against rev-vdW-DF2": {"on_each_member's_sign": {"agree": 3, "disagree": 0}, "on_each_pair's_order": {"agree": 3, "disagree": 0}, "mean_difference": 0.483, "mean_absolute_difference_as_percent_of_the_mean_size": 12.0, "mean_absolute_difference_in_changes_between_members_as_percent_of_their_mean_size": 40.7}}}, {"quantity": "the change of work function, in eV", "methods_and_checks": ["Plane-wave PAW DFT in VASP 6.6.1, at 0 K with no vibrations. rev-vdW-DF2 relaxed the structures, and r²SCAN+rVV10, optB88-vdW and BEEF-vdW are single points on those. These calculations missed our marks against measured monolayers, as their changes of work function are off by 69 to 87%, mostly too negative, and their energies are unchecked. A second, harder search of 55 random layers found a packing over 0.1 eV lower for 3 of them, by up to 0.3 eV (16%). It moved their changes of work function, which depend strongly on the packing, by about 0.14 eV (12%) on average, and by up to 1.6 eV."], "members": [{"member": "R–COOH → RCOO* + ½ H₂", "note": "A carboxylate has bent over, and binds through its carbon too, with two single C–O bonds. Its dipole is unlike the upright form's.", "rev-vdW-DF2": -0.34, "r²SCAN+rVV10": -0.51, "optB88-vdW": -0.27, "BEEF-vdW": -0.24}, {"member": "R–PO(OH)₂ → RPO₃H* + ½ H₂", "rev-vdW-DF2": -0.71, "r²SCAN+rVV10": -0.9, "optB88-vdW": -0.67, "BEEF-vdW": -0.62}, {"member": "R–SH → RS* + ½ H₂", "rev-vdW-DF2": -1.12, "r²SCAN+rVV10": -1.28, "optB88-vdW": -1.08, "BEEF-vdW": -1.03}], "agreement": {"margin": 0.3, "all methods": {"on_each_member's_sign": {"agree": 2, "disagree": 0, "too_close_to_tell": 1}, "on_each_pair's_order": {"agree": 3, "disagree": 0}}, "r²SCAN+rVV10 against rev-vdW-DF2": {"on_each_member's_sign": {"agree": 3, "disagree": 0}, "on_each_pair's_order": {"agree": 3, "disagree": 0}, "mean_difference": -0.173, "mean_absolute_difference_as_percent_of_the_mean_size": 24.0, "mean_absolute_difference_in_changes_between_members_as_percent_of_their_mean_size": 3.8}, "optB88-vdW against rev-vdW-DF2": {"on_each_member's_sign": {"agree": 2, "disagree": 0, "too_close_to_tell": 1}, "on_each_pair's_order": {"agree": 3, "disagree": 0}, "mean_difference": 0.05, "mean_absolute_difference_as_percent_of_the_mean_size": 6.9, "mean_absolute_difference_in_changes_between_members_as_percent_of_their_mean_size": 3.8}, "BEEF-vdW against rev-vdW-DF2": {"on_each_member's_sign": {"agree": 2, "disagree": 0, "too_close_to_tell": 1}, "on_each_pair's_order": {"agree": 3, "disagree": 0}, "mean_difference": 0.0933, "mean_absolute_difference_as_percent_of_the_mean_size": 12.9, "mean_absolute_difference_in_changes_between_members_as_percent_of_their_mean_size": 1.3}}}]}